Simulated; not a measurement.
{"series": "Pairs of an interstitial H with a defect on a site of Si in orthorhombic Si2N2O, at the charge 0", "what_changes": "the partner", "about": "These values are gathered from the members' own records, and the series may have further members that aren't given here. A pair of members is compared in the methods that have both. The methods disagree on it if two put it in opposite orders, each by more than any stated margin, and it's otherwise too close to tell if one is within that margin. Signs are counted likewise. A percentage is null where the mean size is within the margin. Agreement between methods doesn't show that they're right.", "quantities": [{"quantity": "the relaxation volume, in Å³", "methods_and_checks": ["Plane-wave PAW DFT, from supercells' stresses, with each method on its own lattice. Against measurements, and as a share of their mean size, HSE06 missed the volumes of 12 dopants in Si, Ge, GaAs and diamond by 20% on average, the pressure shifts of 16 levels in Si, Ge, GaAs and InP by 19%, and the traceless dipoles of 6 defects in Si and diamond by 26%, with every clear sign right. Most of those levels' shifts are largely the band's own. No other host was checked, and so no oxide or nitride."], "members": [{"member": "Al on a site of Si", "HSE06": 4.5, "DD-r²SCAN": 4.2, "r²SCAN": 4.3, "HSEsol": 4.0}, {"member": "B on a site of Si", "HSE06": -2.8, "DD-r²SCAN": -2.9, "r²SCAN": -2.8, "HSEsol": -3.1}, {"member": "P on a site of Si", "HSE06": -2.4, "DD-r²SCAN": -2.5, "r²SCAN": -2.0}], "agreement": {"margin": 0.7, "all methods": {"on_each_member's_sign": {"agree": 3, "disagree": 0}, "on_each_pair's_order": {"agree": 2, "disagree": 0, "too_close_to_tell": 1}}, "DD-r²SCAN against HSE06": {"on_each_member's_sign": {"agree": 3, "disagree": 0}, "on_each_pair's_order": {"agree": 2, "disagree": 0, "too_close_to_tell": 1}, "mean_difference": -0.167, "mean_absolute_difference_as_percent_of_the_mean_size": 5.2, "mean_absolute_difference_in_changes_between_members_as_percent_of_their_mean_size": 2.7}, "r²SCAN against HSE06": {"on_each_member's_sign": {"agree": 3, "disagree": 0}, "on_each_pair's_order": {"agree": 2, "disagree": 0, "too_close_to_tell": 1}, "mean_difference": 0.0667, "mean_absolute_difference_as_percent_of_the_mean_size": 6.2, "mean_absolute_difference_in_changes_between_members_as_percent_of_their_mean_size": 8.2}, "HSEsol against HSE06": {"on_each_member's_sign": {"agree": 2, "disagree": 0}, "on_each_pair's_order": {"agree": 1, "disagree": 0}, "mean_difference": -0.4, "mean_absolute_difference_as_percent_of_the_mean_size": 11.0, "mean_absolute_difference_in_changes_between_members_as_percent_of_their_mean_size": 2.7}}}]}